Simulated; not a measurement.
{"material": "P6/mmm YSi₂(11-20) on P6₃/mmc YSF(0001)", "family": "metals on semiconductors and insulators", "design": {"substrate": "YSF", "film": "YSi2 P6/mmm", "fit": 1}, "method": "One abrupt interface between two stoichiometric slabs in vacuum, at 0 K, with the film strained to the substrate. Indices are on the axes of each space group's standard setting. Each crystal was relaxed beforehand in r²SCAN+rVV10 in VASP. The learned potential PET-MAD ranked its faces and endings, and with D3 chose the arrangement, and but for magnetic metals and some other magnets set the film's thinning and inner displacements and each slab's far face, which DFT holds as they are. r²SCAN+rVV10 in our DFT code (PAW, 480 eV, dipole correction) relaxed up to 6 Å on each side of the interface, and the same atoms of each slab alone, for up to three pairs of endings. The values are those of the pair with the highest work of separation less the cost of its two cuts, which is the potential's less what the bare slabs gain in DFT. Band edges are those of the unstrained bulk crystals in HSE06, plus any spin–orbit shift from r²SCAN in VASP, lined up by the atoms' potentials in each slab's middle, and followed to the interface along any field there.", "check_against_measurements": {"summary": "The barriers were compared with published measurements on 249 pairs, whatever face was measured and with a pair's two barriers related by its measured gap, and were 0.45 eV off for electrons and 0.53 for holes (root mean square), with the largest misses on wide gaps. Their differences between two substrates under one metal beat predicting none, though for electrons only narrowly without the gaps of over 5 eV, but those between two metals on one substrate didn't: they were 0.44 eV off against 0.38, though 70% of those measured at 0.2 eV or more had the right sign. The works were compared with those of 62 pairs, mostly from liquid drops on ceramics or glass and then raised by 28% (the median by which the solid metals' calculated surface energies exceed their liquids' measured surface tensions), and were 0.76 J/m² too high on average, most of all on nitrides, SiC and diamond, and their differences were worse than predicting none (1.04 against 0.54 J/m²). The dipole is unchecked. Where two metals' barriers were calculated to differ by 0.65 eV or more, the measured difference was typically a third of that, so a ranking of metals is the calculation's, and may not hold in real contacts. The 25 electron barriers that were calculated at 0.6 eV or less, with 1.5 eV or more for holes, were 0.5 eV too low on average. About a fifth of the library was added after this comparison: most of its magnets, ordered alloys and semimetals, every crystal of over 24 atoms, and those with Pr, Nd or a noble gas. Eleven electron barriers with those metals, seven of them Cr's, were then 0.77 eV off, or 0.43 without Cr on BN, which was 2.2 eV too low. Three more were stopped unfinished.", "properties": {"electron barrier": {"bar": "missed, with an error in a change of substrate of 0.63 eV, against a bar of 0.40 and 1.31 for predicting no change", "least_change_taken_as_resolved": "0.65 eV"}, "hole barrier": {"bar": "missed, with an error in a change of substrate of 0.80 eV, against a bar of 0.40 and 1.71 for predicting no change", "least_change_taken_as_resolved": "0.8 eV"}}, "failed": {"a barrier's change between two metals on one substrate": "an error of 0.44 eV, against a bar of 0.40 and 0.38 for predicting no change", "work of separation": "an error in a change of 1.04 J/m², against a bar of 0.45 and 0.54 for predicting no change"}}, "known_limit": "Against measurements of liquid metals on crystals with a gap, this method's works of separation did worse than predicting no change. They are those of ideal, clean faces, and can be many times the measured ones, above all on diamond, SiC and nitrides.", "warnings": ["Nothing tests how far the two crystals would react in time, or whether this interface could be grown. Other faces, endings or oxygen contents can give very different values."], "caution": "Some of these results are doubtful; see the notes after them.", "substrate": {"formula": "YSF", "space_group": "P6_3/mmc", "lattice_lengths_A": [4.027, 4.027, 16.708], "face": "(0001)", "cells_in_the_ending": 2, "outer_planes_before_relaxing": "YF₂, S₂ at 2.7 Å", "on_the_relaxed_bare_face": "each element's outermost atom lies at a depth of 0.0 Å for F, 1.0 Å for Y and 2.8 Å for S", "hse06_gap_eV": 3.53, "r2scan_rvv10_gap_without_spin_orbit_coupling_eV": 2.94, "spin_orbit_coupling_included": true, "bare_ionisation_energy_eV": 7.39, "bare_electron_affinity_eV": 3.86}, "film": {"formula": "YSi2", "space_group": "P6/mmm", "lattice_lengths_A": [4.067, 4.067, 3.975], "face": "(11-20)", "cells_in_the_ending": 1, "outer_planes_before_relaxing": "YSi₂, YSi₂ at 2.0 Å", "on_the_relaxed_bare_face": "each element's outermost atom lies at a depth of 0.0 Å for Si and 0.3 Å for Y", "note": "The lattice lengths are the unstrained crystal's, and the bare levels the strained film's.", "bare_work_function_eV": 3.8}, "fit": "1 cell of YSi₂(11-20) on 2 of YSF(0001), with [0001] along [1-210], in 28.1 Å² and 54 atoms; the film is strained by +1.3% and −1.0% in the plane and +0.4% along its normal", "values": {"electron_barrier_eV": 0.55, "hole_barrier_eV": 2.98, "work_of_separation_J_per_m2": 0.91, "shortest_distance_across_A": 2.21, "interface_dipole_eV": -0.61}, "standard_errors": {}, "definitions": {"electron_barrier_eV": "The substrate's conduction edge less the Fermi level.", "hole_barrier_eV": "The Fermi level less the substrate's valence edge.", "work_of_separation_J_per_m2": "The energy to part the interface into two relaxed slabs, with the film still strained.", "shortest_distance_across_A": "The shortest distance between an atom of the substrate and one of the film.", "interface_dipole_eV": "How far joining raises the film's levels against the substrate's, from where a common vacuum level puts them."}, "search": ["the learned potential PET-MAD, with D3's dispersion, relaxed 32 placings, and has a work of separation of 1.00 J/m² for this one", "YSF(0001) is made neutral by a partly filled outer plane, and ends, before relaxing and in 2 cells of its face, in YF₂, S₂ at 2.7 Å", "YSi₂ ends, before relaxing and in one cell of its face, in YSi₂, YSi₂ at 2.0 Å"], "other_endings": [], "bonding": "shortest distance across 2.21 Å (Y–F, the film's atom first); contacts within 1.17 times their covalent radii and 0.7 Å of both atoms' shortest: Y–F 3.6 per nm² at 2.21 Å, Si–Y 3.6 per nm² at 3.11 Å", "structure": {"cell_A": [[2.013, 3.487, 0.0], [-6.04, 3.487, 0.0], [0.0, 0.0, 51.2]], "symbols": "F Y F S S Y Y S S Y F F Y F F S S Y Y S S Y F F Y F F S S Y Y S S Y F F Y Si Si Y Si Si Y Si Si Y Si Si Y Si Si Y Si Si", "substrate_atoms": 36, "positions_from_the_learned_potential_A": [[-0.24, 0.14, 6.83], [-4.26, 4.78, 7.14], [-4.24, 2.47, 6.76], [0.03, 4.63, 9.7], [-4.04, 4.66, 9.65], [1.96, 3.52, 11.16], [-1.96, 3.45, 11.08], [0.0, 2.32, 12.56], [-2.01, 5.81, 12.56], [0.0, 2.32, 15.3], [0.0, 0.0, 15.3], [-2.01, 1.16, 15.3], [-2.01, 5.81, 15.3], [-2.01, 3.49, 15.3], [-4.03, 4.65, 15.3], [0.0, 2.32, 18.03], [-2.01, 5.81, 18.03], [0.0, 0.0, 19.48], [-2.01, 3.49, 19.48], [-2.01, 1.16, 20.92], [-4.03, 4.65, 20.92], [-2.01, 1.16, 23.65], [0.0, 0.0, 23.65], [0.0, 2.32, 23.65], [-4.03, 4.65, 23.65], [-2.01, 3.49, 23.65], [-2.01, 5.81, 23.65], [-0.06, 4.67, 26.46], [-3.97, 4.6, 26.42], [1.99, 3.48, 27.76], [-2.0, 3.47, 27.93], [0.05, 2.25, 29.31], [-4.1, 2.39, 29.42], [-4.33, 4.62, 31.21], [-2.41, 4.31, 32.17], [-3.99, 6.74, 31.64], [1.03, 2.74, 44.16], [-1.94, 2.13, 44.44], [-4.05, 3.34, 44.44], [-1.99, 4.48, 42.39], [-4.98, 3.88, 42.35], [-1.0, 1.59, 42.35], [1.04, 2.73, 40.31], [-1.99, 2.15, 40.33], [-3.99, 3.31, 40.33], [-1.98, 4.48, 38.33], [-5.0, 3.9, 38.32], [-0.97, 1.57, 38.33], [1.03, 2.74, 36.3], [-1.96, 2.14, 36.31], [-4.0, 3.32, 36.29], [-2.01, 4.45, 34.31], [-5.03, 3.87, 34.28], [-1.06, 1.55, 34.24]], "relaxed_positions_A": [[-0.24, 0.14, 6.83], [-4.26, 4.78, 7.14], [-4.24, 2.47, 6.76], [0.03, 4.63, 9.7], [-4.04, 4.66, 9.65], [1.96, 3.52, 11.16], [-1.96, 3.45, 11.08], [0.0, 2.32, 12.56], [-2.01, 5.81, 12.56], [0.0, 2.32, 15.3], [0.0, 0.0, 15.3], [-2.01, 1.16, 15.3], [-2.01, 5.81, 15.3], [-2.01, 3.49, 15.3], [-4.03, 4.65, 15.3], [0.0, 2.32, 18.03], [-2.01, 5.81, 18.03], [0.0, 0.0, 19.48], [-2.01, 3.49, 19.48], [-2.01, 1.16, 20.92], [-4.03, 4.65, 20.92], [-2.01, 1.16, 23.65], [0.0, 0.0, 23.65], [0.0, 2.32, 23.65], [-4.03, 4.65, 23.65], [-2.01, 3.49, 23.65], [-2.01, 5.81, 23.65], [-0.05, 4.69, 26.42], [-3.97, 4.61, 26.38], [1.99, 3.48, 27.74], [-1.99, 3.49, 27.93], [0.05, 2.25, 29.25], [-4.09, 2.42, 29.37], [-4.41, 4.58, 31.26], [-2.45, 4.36, 32.11], [-4.09, 6.71, 31.54], [1.04, 2.74, 44.06], [-1.93, 2.13, 44.34], [-4.04, 3.35, 44.34], [-1.97, 4.48, 42.29], [-4.96, 3.89, 42.25], [-0.99, 1.59, 42.25], [1.05, 2.74, 40.21], [-1.98, 2.16, 40.23], [-3.98, 3.32, 40.23], [-1.97, 4.48, 38.25], [-4.99, 3.9, 38.24], [-0.95, 1.56, 38.25], [1.03, 2.74, 36.23], [-1.97, 2.14, 36.22], [-3.98, 3.3, 36.21], [-2.0, 4.44, 34.26], [-5.04, 3.86, 34.22], [-1.05, 1.56, 34.15]], "largest_force_eV_per_A": 0.064}, "notes_on_the_results": {"warnings": ["YSF's bare levels, and so the dipole, are those of its partly filled plane, and may be far from a real surface's. So may the line-up, where the crystals hardly bond.", "The joined cell has rearranged, moving an atom of Y in YSF by 2.4 Å, and another search could end elsewhere.", "Alone, the slab of YSF has rearranged, moving an atom of Y by 2.5 Å, much as in the joined cell. Its bare levels are that slab's, and the work is measured against it."]}, "run_times": ["structure search with the learned potential PET-MAD and D3 (54 atoms): 178 s on 16 vCPUs (AMD EPYC).", "r²SCAN+rVV10 potentials and edges of a bulk crystal in our DFT code (12 atoms): 7 s on 16 vCPUs (AMD EPYC).", "HSE06 band edges of a bulk crystal in our DFT code (12 atoms): 9 s on 16 vCPUs (AMD EPYC).", "r²SCAN+rVV10 relaxation of a slab in our DFT code, 3 runs (18 to 54 atoms): 22 to 80 s each on 16 vCPUs (AMD EPYC).", "r²SCAN+rVV10 single point of a slab in our DFT code, 3 runs (18 to 54 atoms): 16 to 112 s each on 16 vCPUs (AMD EPYC, Intel Xeon)."]}